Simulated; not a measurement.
{"material": "P2₁3 RuSi(110) on Fd-3m Si(110)", "family": "junctions of semiconductors and insulators", "design": {"substrate": "Si", "film": "RuSi", "fit": 1}, "method": "One abrupt interface between two stoichiometric slabs in vacuum, at 0 K, with the film strained to the substrate. Indices are on the axes of each space group's standard setting. Each crystal was relaxed beforehand in r²SCAN+rVV10 in VASP. The learned potential PET-MAD ranked its faces and endings, and with D3 chose the arrangement, and but for magnetic metals and some other magnets set the film's thinning and inner displacements and each slab's far face, which DFT holds as they are. r²SCAN+rVV10 in our DFT code (PAW, 480 eV, dipole correction) relaxed up to 6 Å on each side of the interface, and the same atoms of each slab alone, for up to three pairs of endings. The values are those of the pair with the highest work of separation less the cost of its two cuts, which is the potential's less what the bare slabs gain in DFT. Band edges are those of the unstrained bulk crystals in HSE06, plus any spin–orbit shift from r²SCAN in VASP, lined up by the atoms' potentials in each slab's middle, and followed to the interface along any field there.", "check_against_measurements": {"summary": "The valence offsets were compared with published measurements on 103 pairs, whatever face was measured, and the conduction offsets on 40, many of them derived from measured gaps. They were 0.91 and 0.93 eV off (root mean square). Half of the valence offsets were within 0.38 eV, but 19 missed by over 1 eV, and the worst by 3.9 eV. Sorted afterwards, those with a face that is said to be made neutral by a partly filled plane, or with a warning of a field, did no better than predicting no change, and those with a gap of over 6 eV were about 1.2 eV off. The work and the dipole are unchecked. About a fifth of the library was added after this comparison: most of its magnets, ordered alloys and semimetals, every crystal of over 24 atoms, and those with Pr, Nd or a noble gas.", "properties": {"valence offset": {"bar": "missed, with a mean error in a change of 0.92 eV, against a bar of 0.35 and 1.76 for predicting no change", "least_change_taken_as_resolved": "0.95 eV"}, "conduction offset": {"bar": "missed, with a mean error in a change of 0.70 eV, against a bar of 0.35 and 1.42 for predicting no change", "least_change_taken_as_resolved": "0.95 eV"}}}, "known_limit": "Our DFT code often warns that a k-mesh, which is shifted off Γ, lacks the crystal's symmetry. For 107 bulk crystals with that warning, the HSE06 gaps were within 0.1 eV of VASP's. Its effect on the slabs is untested.", "warnings": ["Nothing tests how far the two crystals would react in time, or whether this interface could be grown. Other faces, endings or oxygen contents can give very different values."], "caution": "Some of these results are doubtful; see the notes after them.", "substrate": {"formula": "Si", "space_group": "Fd-3m", "lattice_lengths_A": [5.431, 5.431, 5.431], "face": "(110)", "cells_in_the_ending": 1, "outer_planes_before_relaxing": "Si₂, Si₂ at 1.9 Å", "hse06_gap_eV": 1.12, "r2scan_rvv10_gap_without_spin_orbit_coupling_eV": 0.72, "spin_orbit_coupling_included": false, "bare_ionisation_energy_eV": 5.51, "bare_electron_affinity_eV": 4.39}, "film": {"formula": "RuSi", "space_group": "P2_13", "lattice_lengths_A": [4.701, 4.701, 4.701], "face": "(110)", "cells_in_the_ending": 1, "outer_planes_before_relaxing": "Si, RuSi at 0.6 Å, Ru₂ at 1.4 Å, RuSi at 2.2 Å", "on_the_relaxed_bare_face": "each element's outermost atom lies at a depth of 0.0 Å for Si and 0.5 Å for Ru", "note": "The lattice lengths are the unstrained crystal's, and the bare levels the strained film's.", "hse06_gap_eV": 0.7, "r2scan_rvv10_gap_without_spin_orbit_coupling_eV": 0.3, "spin_orbit_coupling_included": true, "bare_ionisation_energy_eV": 5.52, "bare_electron_affinity_eV": 4.82}, "fit": "2 cells of RuSi(110) on 3 of Si(110), with [1-10] along [1-1-2], in 62.6 Å² and 190 atoms; the film is strained by +0.1% and +0.1% in the plane and +0.1% along its normal", "values": {"valence_offset_eV": 0.33, "conduction_offset_eV": -0.09, "work_of_separation_J_per_m2": 3.07, "shortest_distance_across_A": 2.25, "interface_dipole_eV": 0.34, "alignment": "between types I and II, as the two conduction edges are nearly level"}, "standard_errors": {}, "definitions": {"valence_offset_eV": "The film's valence edge less the substrate's.", "conduction_offset_eV": "The film's conduction edge less the substrate's.", "work_of_separation_J_per_m2": "The energy to part the interface into two relaxed slabs, with the film still strained.", "shortest_distance_across_A": "The shortest distance between an atom of the substrate and one of the film.", "interface_dipole_eV": "How far joining raises the film's levels against the substrate's, from where a common vacuum level puts them."}, "search": ["the learned potential PET-MAD, with D3's dispersion, relaxed 32 placings, and has a work of separation of 3.30 J/m² for this one", "Si ends, before relaxing and in one cell of its face, in Si₂, Si₂ at 1.9 Å", "RuSi ends, before relaxing and in one cell of its face, in Si, RuSi at 0.6 Å, Ru₂ at 1.4 Å, RuSi at 2.2 Å", "the far face of Si, away from the interface, is capped with hydrogen, which the count of atoms includes", "RuSi is chiral, and the search may have laid it in either hand"], "other_endings": [], "bonding": "shortest distance across 2.25 Å (Si–Si, the film's atom first); contacts within 1.17 times their covalent radii and 0.7 Å of both atoms' shortest: Si–Si 8.0 per nm² at 2.25–2.55 Å, Ru–Si 17.6 per nm² at 2.32–2.66 Å", "structure": {"cell_A": [[3.84, 5.431, 0.0], [-7.681, 5.431, 0.0], [0.0, 0.0, 60.48]], "symbols": "Si Si Si Si Si Si Si Si Si Si Si Si Si Si Si Si Si Si Si Si Si Si Si Si H H Si Si Si Si Si Si Si Si Si Si Si Si Si Si Si Si Si Si Si Si Si Si Si Si H H Si Si Si Si Si Si Si Si Si Si Si Si Si Si Si Si Si Si Si Si Si Si Si Si H H Si Ru Si Ru Ru Ru Si Si Si Ru Si Ru Ru Ru Si Si Si Ru Si Ru Ru Ru Si Si Si Ru Si Ru Ru Ru Si Si Si Ru Si Ru Ru Ru Si Si Si Ru Si Ru Ru Ru Si Si Si Ru Si Ru Ru Ru Si Si Si Ru Si Ru Ru Ru Si Si Si Ru Si Ru Ru Ru Si Si Si Ru Si Ru Ru Ru Si Si Si Ru Si Ru Ru Ru Si Si Si Ru Si Ru Ru Ru Si Si Si Ru Si Ru Ru Ru Si Si Si Ru Si Ru Ru Ru Si Si", "substrate_atoms": 78, "positions_from_the_learned_potential_A": [[-3.83, 6.79, 8.51], [-1.91, 5.45, 8.51], [-5.75, 4.08, 10.41], [-3.83, 8.15, 10.41], [-3.84, 6.79, 12.32], [-1.92, 5.44, 12.32], [-1.92, 9.5, 14.23], [-3.84, 8.15, 14.23], [-3.84, 6.79, 16.15], [-1.92, 5.43, 16.15], [-5.76, 4.07, 18.08], [-3.84, 8.15, 18.08], [-3.84, 6.79, 20.0], [-1.92, 5.43, 20.0], [-1.92, 9.5, 21.92], [-3.84, 8.15, 21.92], [-3.84, 6.79, 23.84], [-1.92, 5.43, 23.84], [-1.94, 9.43, 25.68], [-3.86, 8.08, 25.81], [-3.9, 6.71, 27.82], [-1.87, 5.44, 27.82], [-2.24, 9.25, 29.22], [-4.88, 6.99, 30.07], [-3.83, 7.65, 7.29], [-1.91, 4.58, 7.29], [0.01, 1.35, 8.51], [-5.75, 5.45, 8.51], [1.93, 4.08, 10.41], [0.01, 2.72, 10.41], [0.0, 1.36, 12.32], [-5.76, 5.44, 12.32], [1.92, 4.07, 14.23], [0.0, 2.72, 14.23], [0.0, 1.36, 16.15], [-5.76, 5.43, 16.15], [1.92, 4.07, 18.08], [0.0, 2.72, 18.08], [-0.0, 1.36, 20.0], [-5.76, 5.43, 20.0], [1.92, 4.07, 21.92], [0.0, 2.72, 21.92], [0.0, 1.36, 23.84], [-5.76, 5.43, 23.84], [1.95, 4.07, 25.71], [-0.0, 2.76, 25.75], [0.02, 1.43, 27.68], [-5.83, 5.39, 27.53], [-4.92, 9.1, 28.94], [0.54, 2.42, 29.77], [0.01, 2.22, 7.29], [-5.75, 4.58, 7.29], [0.01, 6.79, 8.51], [1.93, 5.45, 8.51], [-1.91, 4.08, 10.41], [-3.83, 2.72, 10.41], [0.0, 6.79, 12.32], [1.92, 5.44, 12.32], [-1.92, 4.07, 14.23], [0.0, 8.15, 14.23], [-0.0, 6.79, 16.15], [1.92, 5.43, 16.15], [-1.92, 4.07, 18.08], [-3.84, 2.72, 18.08], [-0.0, 6.79, 20.0], [1.92, 5.43, 20.0], [-1.92, 4.07, 21.92], [-3.84, 2.72, 21.92], [0.0, 6.79, 23.84], [1.92, 5.43, 23.84], [-1.93, 4.11, 25.82], [-3.82, 2.71, 25.75], [0.07, 6.81, 27.69], [2.0, 5.45, 27.6], [-1.68, 4.8, 30.12], [-0.14, 8.16, 29.61], [0.01, 7.65, 7.29], [1.93, 4.58, 7.29], [-3.26, 9.82, 53.19], [2.17, 5.24, 52.67], [-5.54, 8.26, 52.52], [-3.95, 6.47, 51.93], [-6.86, 6.37, 51.8], [-3.68, 9.11, 50.98], [-5.2, 4.54, 51.26], [1.58, 4.55, 50.46], [-5.2, 7.17, 50.01], [0.21, 2.43, 49.42], [-7.42, 5.49, 49.42], [-2.15, 9.15, 48.61], [-5.03, 9.14, 48.53], [-5.58, 6.43, 47.75], [-3.34, 7.23, 47.76], [-0.4, 1.78, 47.18], [-3.28, 9.93, 46.67], [2.14, 5.13, 46.1], [-5.55, 8.18, 46.09], [-4.08, 6.43, 45.3], [-6.96, 6.43, 45.23], [-3.66, 9.14, 44.43], [-5.26, 4.51, 44.43], [1.52, 4.5, 43.85], [-5.2, 7.22, 43.35], [0.22, 2.41, 42.77], [-7.47, 5.47, 42.77], [-2.16, 9.14, 41.97], [-5.04, 9.15, 41.9], [-5.58, 6.43, 41.1], [-3.34, 7.23, 41.1], [-0.4, 1.78, 40.53], [-3.28, 9.93, 40.02], [2.14, 5.13, 39.45], [-5.55, 8.18, 39.44], [-4.08, 6.43, 38.64], [-6.96, 6.43, 38.58], [-3.66, 9.14, 37.77], [-5.26, 4.51, 37.78], [1.52, 4.5, 37.2], [-5.2, 7.22, 36.69], [0.22, 2.41, 36.12], [-7.47, 5.47, 36.12], [-2.15, 9.16, 35.36], [-5.04, 9.13, 35.27], [-5.6, 6.41, 34.47], [-3.35, 7.25, 34.53], [-0.35, 1.76, 33.89], [-3.27, 9.96, 33.41], [2.13, 5.12, 32.87], [-5.55, 8.17, 32.82], [-4.02, 6.4, 32.1], [-6.94, 6.46, 31.84], [-3.75, 9.11, 31.05], [-5.34, 4.56, 31.4], [1.59, 4.75, 30.63], [0.58, 7.1, 53.19], [-1.67, 7.96, 52.67], [-1.7, 5.54, 52.52], [-0.11, 3.76, 51.93], [-3.02, 3.66, 51.8], [0.16, 6.39, 50.98], [-1.36, 1.82, 51.26], [-2.26, 7.26, 50.46], [-1.36, 4.46, 50.01], [-3.63, 5.14, 49.42], [-3.58, 2.77, 49.42], [1.69, 6.43, 48.61], [-1.19, 6.42, 48.53], [-1.74, 3.71, 47.75], [0.5, 4.51, 47.76], [-4.24, 4.5, 47.18], [0.56, 7.22, 46.67], [-1.7, 7.84, 46.1], [-1.71, 5.47, 46.09], [-0.24, 3.71, 45.3], [-3.12, 3.72, 45.23], [0.18, 6.43, 44.43], [-1.42, 1.79, 44.43], [-2.32, 7.21, 43.85], [-1.36, 4.5, 43.35], [-3.62, 5.13, 42.77], [-3.63, 2.75, 42.77], [1.68, 6.43, 41.97], [-1.2, 6.43, 41.9], [-1.74, 3.71, 41.1], [0.5, 4.51, 41.1], [-4.24, 4.5, 40.53], [0.56, 7.22, 40.02], [-1.7, 7.84, 39.45], [-1.71, 5.47, 39.44], [-0.24, 3.71, 38.64], [-3.12, 3.72, 38.58], [0.18, 6.43, 37.77], [-1.42, 1.79, 37.78], [-2.32, 7.21, 37.2], [-1.36, 4.5, 36.69], [-3.62, 5.13, 36.12], [-3.63, 2.75, 36.12], [1.69, 6.44, 35.35], [-1.19, 6.41, 35.25], [-1.74, 3.68, 34.37], [0.49, 4.51, 34.52], [-4.18, 4.49, 33.85], [0.52, 7.27, 33.47], [-1.69, 7.97, 32.88], [-1.73, 5.47, 32.82], [-0.25, 3.7, 31.71], [-3.1, 3.65, 31.68], [0.02, 6.42, 31.23], [-1.54, 1.72, 31.46], [-2.25, 7.19, 30.71]], "relaxed_positions_A": [[-3.83, 6.79, 8.51], [-1.91, 5.45, 8.51], [-5.75, 4.08, 10.41], [-3.83, 8.15, 10.41], [-3.84, 6.79, 12.32], [-1.92, 5.44, 12.32], [-1.92, 9.5, 14.23], [-3.84, 8.15, 14.23], [-3.84, 6.79, 16.15], [-1.92, 5.43, 16.15], [-5.76, 4.07, 18.08], [-3.84, 8.15, 18.08], [-3.84, 6.79, 20.0], [-1.92, 5.43, 20.0], [-1.92, 9.5, 21.92], [-3.84, 8.15, 21.92], [-3.84, 6.79, 23.84], [-1.92, 5.43, 23.84], [-1.95, 9.43, 25.67], [-3.86, 8.07, 25.82], [-3.87, 6.65, 27.77], [-1.86, 5.4, 27.84], [-2.31, 9.23, 29.2], [-4.81, 7.07, 29.95], [-3.83, 7.65, 7.29], [-1.91, 4.58, 7.29], [0.01, 1.35, 8.51], [-5.75, 5.45, 8.51], [1.93, 4.08, 10.41], [0.01, 2.72, 10.41], [0.0, 1.36, 12.32], [-5.76, 5.44, 12.32], [1.92, 4.07, 14.23], [0.0, 2.72, 14.23], [0.0, 1.36, 16.15], [-5.76, 5.43, 16.15], [1.92, 4.07, 18.08], [0.0, 2.72, 18.08], [0.0, 1.36, 20.0], [-5.76, 5.43, 20.0], [1.92, 4.07, 21.92], [0.0, 2.72, 21.92], [0.0, 1.36, 23.84], [-5.76, 5.43, 23.84], [1.95, 4.08, 25.72], [0.01, 2.75, 25.76], [0.03, 1.45, 27.72], [-5.83, 5.38, 27.52], [-5.0, 9.26, 29.03], [0.53, 2.43, 29.85], [0.01, 2.22, 7.29], [-5.75, 4.58, 7.29], [0.01, 6.79, 8.51], [1.93, 5.45, 8.51], [-1.91, 4.08, 10.41], [-3.83, 2.72, 10.41], [0.0, 6.79, 12.32], [1.92, 5.44, 12.32], [-1.92, 4.07, 14.23], [0.0, 8.15, 14.23], [0.0, 6.79, 16.15], [1.92, 5.43, 16.15], [-1.92, 4.07, 18.08], [-3.84, 2.72, 18.08], [0.0, 6.79, 20.0], [1.92, 5.43, 20.0], [-1.92, 4.07, 21.92], [-3.84, 2.72, 21.92], [0.0, 6.79, 23.84], [1.92, 5.43, 23.84], [-1.9, 4.11, 25.82], [-3.82, 2.72, 25.77], [0.04, 6.87, 27.75], [1.97, 5.51, 27.58], [-1.75, 4.83, 30.18], [-0.16, 8.26, 29.7], [0.01, 7.65, 7.29], [1.93, 4.58, 7.29], [-3.29, 9.82, 53.25], [2.15, 5.24, 52.73], [-5.57, 8.26, 52.58], [-3.98, 6.47, 51.99], [-6.88, 6.37, 51.86], [-3.7, 9.11, 51.04], [-5.23, 4.54, 51.33], [1.56, 4.55, 50.52], [-5.23, 7.17, 50.07], [0.18, 2.43, 49.48], [-7.44, 5.49, 49.48], [-2.17, 9.15, 48.67], [-5.06, 9.14, 48.59], [-5.6, 6.43, 47.82], [-3.36, 7.23, 47.82], [-0.42, 1.78, 47.24], [-3.3, 9.93, 46.74], [2.12, 5.13, 46.16], [-5.57, 8.18, 46.16], [-4.11, 6.43, 45.36], [-6.99, 6.43, 45.29], [-3.68, 9.14, 44.49], [-5.28, 4.51, 44.49], [1.5, 4.5, 43.92], [-5.22, 7.22, 43.41], [0.2, 2.41, 42.84], [-7.49, 5.47, 42.83], [-2.19, 9.14, 42.03], [-5.07, 9.15, 41.97], [-5.6, 6.43, 41.16], [-3.36, 7.23, 41.17], [-0.42, 1.78, 40.59], [-3.3, 9.93, 40.08], [2.12, 5.13, 39.51], [-5.57, 8.18, 39.51], [-4.11, 6.43, 38.71], [-6.99, 6.43, 38.64], [-3.68, 9.14, 37.84], [-5.28, 4.51, 37.84], [1.5, 4.5, 37.27], [-5.22, 7.22, 36.76], [0.2, 2.41, 36.18], [-7.49, 5.47, 36.18], [-2.18, 9.16, 35.41], [-5.07, 9.13, 35.33], [-5.62, 6.43, 34.53], [-3.37, 7.23, 34.56], [-0.41, 1.78, 33.94], [-3.31, 9.95, 33.46], [2.1, 5.13, 32.95], [-5.59, 8.18, 32.85], [-4.09, 6.45, 32.07], [-7.03, 6.45, 31.94], [-3.75, 9.14, 31.16], [-5.35, 4.61, 31.32], [1.51, 4.75, 30.71], [0.55, 7.1, 53.25], [-1.69, 7.96, 52.73], [-1.73, 5.54, 52.58], [-0.14, 3.76, 51.99], [-3.04, 3.66, 51.86], [0.14, 6.39, 51.04], [-1.39, 1.82, 51.33], [-2.28, 7.26, 50.52], [-1.39, 4.46, 50.07], [-3.66, 5.14, 49.48], [-3.6, 2.77, 49.48], [1.67, 6.43, 48.67], [-1.22, 6.42, 48.59], [-1.76, 3.71, 47.82], [0.48, 4.51, 47.82], [-4.26, 4.5, 47.24], [0.54, 7.22, 46.74], [-1.72, 7.84, 46.16], [-1.73, 5.47, 46.16], [-0.27, 3.71, 45.36], [-3.15, 3.72, 45.29], [0.16, 6.43, 44.49], [-1.44, 1.79, 44.49], [-2.34, 7.21, 43.92], [-1.38, 4.5, 43.41], [-3.64, 5.13, 42.84], [-3.65, 2.75, 42.83], [1.65, 6.43, 42.03], [-1.23, 6.43, 41.97], [-1.76, 3.71, 41.16], [0.48, 4.51, 41.17], [-4.26, 4.5, 40.59], [0.54, 7.22, 40.08], [-1.72, 7.84, 39.51], [-1.73, 5.47, 39.51], [-0.27, 3.71, 38.71], [-3.15, 3.72, 38.64], [0.16, 6.43, 37.84], [-1.44, 1.79, 37.84], [-2.34, 7.21, 37.27], [-1.38, 4.5, 36.76], [-3.64, 5.13, 36.18], [-3.65, 2.75, 36.18], [1.66, 6.45, 35.4], [-1.23, 6.42, 35.32], [-1.77, 3.71, 34.47], [0.47, 4.51, 34.57], [-4.25, 4.52, 33.91], [0.52, 7.27, 33.5], [-1.74, 7.91, 32.92], [-1.76, 5.47, 32.85], [-0.32, 3.71, 31.81], [-3.17, 3.7, 31.85], [0.04, 6.47, 31.27], [-1.53, 1.7, 31.36], [-2.26, 7.21, 30.69]], "largest_force_eV_per_A": 0.017}, "notes_on_the_results": {"warnings": ["Alone, the slab of Si has states deep in its gap, as a face that isn't fully reconstructed does. Its bare levels, the dipole and the work may therefore be far from a real surface's, and so may the line-up where the crystals hardly bond.", "Alone, the slab of RuSi has states deep in its gap, as a face that isn't fully reconstructed does. Its bare levels, the dipole and the work may therefore be far from a real surface's, and so may the line-up where the crystals hardly bond.", "The joined cell has next to no gap in r²SCAN, so the offsets depend on how the states there are filled.", "The joined cell has rearranged, moving an atom of Si in Si by 1.5 Å, and another search could end elsewhere."]}, "run_times": ["structure search with the learned potential PET-MAD and D3 (190 atoms): 488 s on 16 vCPUs (AMD EPYC).", "r²SCAN+rVV10 potentials and edges of a bulk crystal in our DFT code, 2 runs (2 to 8 atoms): 5 to 6 s each on 16 vCPUs (AMD EPYC, Intel Xeon).", "HSE06 band edges of a bulk crystal in our DFT code, 2 runs (2 to 8 atoms): 6 to 9 s each on 16 vCPUs (AMD EPYC, Intel Xeon).", "r²SCAN+rVV10 relaxation of a slab in our DFT code, 3 runs (78 to 190 atoms): 66 to 741 s each on 16 vCPUs (AMD EPYC).", "r²SCAN+rVV10 single point of a slab in our DFT code, 3 runs (78 to 190 atoms): 17 to 162 s each on 16 vCPUs (AMD EPYC)."]}